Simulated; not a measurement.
{"formula": "Rb4LuSbCl12", "space_group": "P4/mmm", "property": "Bader charges", "method": {"name": "r²SCAN+rVV10, with Bader's analysis of the density", "program": "our DFT code", "known_error": "In our tests on over 100 crystals, our DFT code's and VASP's mean charges of an element differed by 0.01 e in the median, and by about 0.3 e at most, in perchlorates, where our DFT code's match a calculation with all the electrons."}, "notes": ["Sites are numbered by element in the order of the structure's list, and are given only where an element's atoms differ by 0.05 e or more.", "A Bader charge is not an oxidation state: in a salt it's usually smaller, and in an alloy it also counts how the atoms share the space.", "Our own script averages the atoms' charges, and gives any maximum of the density on a bond between two like atoms of a non-metal or metalloid to those atoms.", "The values leave out spin–orbit coupling.", "The remaining notes are on the crystal's structure and ground state.", "The gap of a halide in r²SCAN+rVV10 is typically 25 to 35% too narrow, by our tests."], "structure": {"cell": {"a": 7.188, "c": 9.896}, "sites": [["Rb", "4i", 0, 0.5, 0.2262], ["Lu", "1a", 0, 0, 0], ["Sb", "1d", 0.5, 0.5, 0.5], ["Cl", "2g", 0, 0, 0.2605], ["Cl", "2h", 0.5, 0.5, 0.2591], ["Cl", "4j", 0.252, 0.252, 0], ["Cl", "4k", 0.2642, 0.2642, 0.5]], "relaxed_in": "r²SCAN+rVV10", "starting_structure": "a guess, made by putting other elements into another crystal's structure, and relaxing or resizing it with learned potentials"}, "values": {"mean_charges_e": {"Rb": 0.88, "Lu": 2.11, "Sb": 2.33, "Cl": -0.66}, "charges_of_unlike_sites_e": {"Cl1": -0.78, "Cl2": -0.54, "Cl3": -0.78, "Cl4": -0.55}, "mean_basin_volumes_Å3": {"Rb": 27.8, "Lu": 12.8, "Sb": 12.2, "Cl": 31.3}}, "ground_state": {"method": "r²SCAN+rVV10", "program": "our DFT code", "energy_above_hull_meV_per_atom": 0, "magnetic_order": "none"}, "run_times": {"this_property": ["Our DFT code, r²SCAN+rVV10 single point with Bader charges (18 atoms, 72 k-points): 76 s on 4 vCPUs (Intel Xeon)."]}}